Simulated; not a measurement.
{"series": "Pairs of Ge on a site of Si with a defect on a site of Si in β-Si3N4, at the charge 0", "what_changes": "the partner", "about": "These values are gathered from the members' own records, and the series may have further members that aren't given here. A pair of members is compared in the methods that have both. The methods disagree on it if two put it in opposite orders, each by more than any stated margin, and it's otherwise too close to tell if one is within that margin. Signs are counted likewise. A percentage is null where the mean size is within the margin. Agreement between methods doesn't show that they're right.", "quantities": [{"quantity": "the relaxation volume, in Å³", "methods_and_checks": ["Plane-wave PAW DFT, from supercells' stresses, with each method on its own lattice. Against measurements, and as a share of their mean size, HSE06 missed the volumes of 12 dopants in Si, Ge, GaAs and diamond by 20% on average, the pressure shifts of 16 levels in Si, Ge, GaAs and InP by 19%, and the traceless dipoles of 6 defects in Si and diamond by 26%, with every clear sign right. Most of those levels' shifts are largely the band's own. No other host was checked, and so no oxide or nitride."], "members": [{"member": "B on a site of Si", "HSE06": -2.7, "DD-r²SCAN": -2.5, "r²SCAN": -2.7}, {"member": "C on a site of Si", "HSE06": -7.3, "DD-r²SCAN": -7.1, "r²SCAN": -6.9}, {"member": "Hf on a site of Si", "note": "In the search this pair lay above its separated parts at every Fermi level, so it isn't bound, and would last only while they can't move.", "HSE06": 16.2, "DD-r²SCAN": 15.9, "r²SCAN": 16.2}], "agreement": {"margin": 0.7, "all methods": {"on_each_member's_sign": {"agree": 3, "disagree": 0}, "on_each_pair's_order": {"agree": 3, "disagree": 0}}, "DD-r²SCAN against HSE06": {"on_each_member's_sign": {"agree": 3, "disagree": 0}, "on_each_pair's_order": {"agree": 3, "disagree": 0}, "mean_difference": 0.0333, "mean_absolute_difference_as_percent_of_the_mean_size": 2.7, "mean_absolute_difference_in_changes_between_members_as_percent_of_their_mean_size": 2.1}, "r²SCAN against HSE06": {"on_each_member's_sign": {"agree": 3, "disagree": 0}, "on_each_pair's_order": {"agree": 3, "disagree": 0}, "mean_difference": 0.133, "mean_absolute_difference_as_percent_of_the_mean_size": 1.5, "mean_absolute_difference_in_changes_between_members_as_percent_of_their_mean_size": 1.7}}}]}